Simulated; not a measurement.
{"reaction": "Ti(CH3CH(CH3)O)4 + H → Ti(CH3CH(CH3)O)3(CH3C(CH3)O) + H2", "what": "Abstraction in the gas: H takes H from C.", "abbreviations": {"CH3CH(CH3)O": "isopropoxide"}, "about": "One reaction of two uncharged molecules in the gas. The first is a precursor for atomic layer or chemical vapour deposition, a fragment of one or the product of its earlier exchanges, and the other a co-reactant, etchant, by-product or radical that it may meet. Such reactions run where doses overlap, and are only analogues of those on a surface. The reaction was listed by rule, so the same pair may react faster in another way, and its molecules may never have been made. Each is taken as a monomer, though some, such as BH3 and many of Al's, dimerise. Formulas show which atoms are joined, and no multiple bonds.", "method": {"program": "PySCF 2.15.1, in Gaussian basis sets with density fitting. Elements beyond Kr have scalar-relativistic core potentials, and lighter ones no relativity.", "search": "The learned potential OrbMol-v2 searched each molecule's shapes, conformers and spins. It sought the path from random guesses with the bonds half made, and by drawing the free molecules together, and followed each saddle down on both sides. Isomers of one complex are taken to interconvert freely.", "structures": "The lowest few forms of each molecule and the lowest path's saddles were relaxed in ωB97X-D3(BJ), in def2-TZVP with def2-SVP on C and H. So were that path's intermediates, and the reactants' complex and the deepest one where the potential binds them by over 34 kJ/mol, in one whole spin. That functional also gave the harmonic vibrations (by finite differences), the dipoles, the Mayer bond orders and the Hirshfeld charges, whose free atoms are spherical, spin-restricted Hartree–Fock ones.", "energies": "Single points on those structures in def2-TZVPD, with no counterpoise correction. ωB97M-V is the main method, and each molecule has the spin that is lowest in it. Open shells are unrestricted, and so is a singlet saddle, pair's complex or molecule with a partly filled d shell, where ωB97X-D3(BJ) finds that lower. Those states were tested for stability only in that functional, from which the others start. The d⁰ molecules of Cr, Ru and Os were tested too, unless a doubt says otherwise, but are taken as open shells only where all four functionals prefer that by 8 kJ/mol or more, since exact exchange favours it. Other singlet molecules are restricted and untested. r²SCAN has no exact exchange, and usually puts barriers too low. Spin–orbit coupling is left out, but for the levels of free O, OH and halogen atoms, which are from separate first-order PBE0 runs in our DFT code.", "thermal_terms": "Ideal gases at 1 bar, of rigid rotors with unscaled harmonic vibrations, each in one conformer. The entropy of modes under about 100 cm⁻¹ is damped by Grimme's formula. All the methods share these terms.", "rates": "Transition-state theory from the free reactants over each saddle, with Eckart's tunnelling. That is in series with their meeting, as hard spheres 5 Å across, and with the products' parting, by detailed balance with such a meeting (or for a single product, with its falling apart at kT/h). They're forward rates, in the limit of high pressure, with any complex in a steady state. An error of 10 kJ/mol changes one eightfold at 300 °C. The shared entropies' error can be tenfold too, and isn't in the spread."}, "known_errors": ["Against measurements on small molecules, ωB97M-V missed three of our five marks. Its reaction enthalpies are off by 7 kJ/mol on average (8%) in 27 cases with no transition metal, which passed, and by 20 (24%) in 14 with one, which missed. Its 16 rates of abstraction are off threefold on average, which passed. Its 12 other rates are off twentyfold, and their changes between like cases by 106%, which missed. The worst are its only two of transition metals: Ti(NMe2)4 with NH3 is ten million times too slow, for no known reason, and Fe(CO)4 with H2, which changes spin, 20,000 times too fast. Its 20 activation energies are off by 7 kJ/mol (42%), which missed. In that order CCSD(T), which lacks that Ti case, is off by 6%, 16%, elevenfold, eightfold and 21%. Four more cases have no calculated rate. Nearly all the rates are of silanes and germanes, and none is of Mo, W, Ru, Rh or Ir, nor of an exchange between centres, a silylation, an addition to an oxo or a transfer of O.", "In 47 random cases with a rate, most of them small, a separate search from other random starts gave one over ten times higher in 1 (2%), by 300,000 times, and over ten times lower in 2.", "DFT refines only the potential's lowest saddle for a stage, unless that fails. "], "molecules": {"Ti(CH3CH(CH3)O)4": {"spin": "singlet", "reacting_bonds": ["C–H 1.11 Å, order 0.93"], "dipole_D": 1.96, "symmetry_number": 1}, "H": {"spin": "doublet", "dipole_D": 0.0, "symmetry_number": 1}, "Ti(CH3CH(CH3)O)3(CH3C(CH3)O)": {"spin": "doublet", "dipole_D": 2.25, "symmetry_number": 1}, "H2": {"spin": "singlet", "reacting_bonds": ["H–H 0.76 Å, order 1.00"], "dipole_D": 0.0, "symmetry_number": 2}}, "reaction_enthalpy_at_298_K_kJ_mol": {"ωB97M-V": -55.5, "PW6B95-D3(BJ)": -64.6, "PBE0-D3(BJ)": -57.0, "r²SCAN-D4": -78.2, "range": "22.7 kJ/mol, 36% of their mean size", "signs": "agree"}, "of_which_zero_point_kJ_mol": -9.9, "reaction_entropy_at_298_K_J_mol_K": 26.1, "ωB97M-V_reaction_free_energy_at_1_bar_kJ_mol": {"100 °C": -65.6, "200 °C": -68.8, "300 °C": -72.2, "400 °C": -75.7}, "paths": [{"whole_spin": "doublet", "tries": 224, "path": "The lowest found. A lower one may exist.", "stages": [{"saddle_between": "the reactants' complex and the products' complex, by descents on the potential, whose saddle is like this one", "imaginary_mode_cm-1": "854i", "enthalpy_over_the_free_reactants_at_298_K_kJ_mol": {"ωB97M-V": 9.0, "PW6B95-D3(BJ)": -1.4, "PBE0-D3(BJ)": -6.4, "r²SCAN-D4": -22.8, "range": "31.8 kJ/mol, 321% of their mean size", "signs": "differ"}, "of_which_zero_point_kJ_mol": -6.7, "entropy_at_298_K_J_mol_K": -93.8, "parting": ["C–H 1.22 Å, order 0.64"], "forming": ["H–H 1.11 Å, order 0.30"], "charge_on_the_first_reactants_atoms_e": 0.03, "spin_on_them": 0.46, "structure_Å": "Ti 0.00 0.00 0.00; C -1.41 -3.35 0.16; H -2.00 -2.54 0.61; H -1.77 -3.52 -0.87; H -1.56 -4.28 0.74; C 0.06 -2.98 0.13; H 0.41 -2.87 1.30; C 0.98 -4.02 -0.47; H 0.87 -4.99 0.06; H 0.73 -4.18 -1.53; H 2.03 -3.70 -0.41; O 0.27 -1.74 -0.46; C -1.81 1.98 2.40; H -2.20 2.64 1.61; H -0.72 2.13 2.47; H -2.26 2.28 3.36; C -2.12 0.52 2.08; H -3.22 0.40 2.01; C -1.58 -0.43 3.14; H -1.81 -1.47 2.88; H -2.03 -0.21 4.13; H -0.49 -0.33 3.23; O -1.59 0.19 0.81; C 3.00 1.53 2.43; H 3.87 1.35 3.07; H 3.31 2.15 1.57; H 2.25 2.10 3.01; C 2.40 0.22 1.93; H 2.09 -0.39 2.80; C 3.38 -0.60 1.09; H 4.27 -0.86 1.68; H 3.70 -0.02 0.21; H 2.90 -1.53 0.75; O 1.24 0.50 1.17; C 2.05 2.38 -1.88; H 2.44 1.62 -2.58; H 2.39 3.37 -2.21; H 2.47 2.18 -0.88; C 0.53 2.32 -1.83; H 0.12 2.52 -2.84; C -0.06 3.33 -0.85; H -1.16 3.24 -0.81; H 0.34 3.16 0.16; H 0.19 4.36 -1.15; O 0.11 1.01 -1.48; H 0.76 -2.73 2.34"}], "lowest_complexes_found": [{"what": "the reactants' complex", "enthalpy_over_the_free_reactants_at_298_K_kJ_mol": {"ωB97M-V": 0.8, "PW6B95-D3(BJ)": -1.6, "PBE0-D3(BJ)": -1.9, "r²SCAN-D4": -2.9, "range": "3.7 kJ/mol, of values near zero", "signs": "too near zero to tell"}, "entropy_at_298_K_J_mol_K": -70.9, "parting": ["C–H 1.11 Å, order 0.93"], "forming": ["H–H 3.84 Å, order 0.00"], "charge_on_the_first_reactants_atoms_e": -0.03, "spin_on_them": 0.05}]}], "rates": {"°C": [100, 200, 300, 400], "log10_rate_constant_cm3_per_molecule_and_s": {"ωB97M-V": [-12.4, -12.0, -11.7, -11.5], "PW6B95-D3(BJ)": [-11.0, -10.9, -10.8, -10.7], "PBE0-D3(BJ)": [-10.4, -10.4, -10.4, -10.4], "r²SCAN-D4": [-8.8, -8.9, -9.1, -9.2], "range": [3.6, 3.1, 2.6, 2.3]}, "ωB97M-V_log10_chance_per_collision": [-3.7, -3.4, -3.1, -3.0], "ωB97M-V_limited_at_300_°C_by": "a saddle", "ωB97M-V_tunnelling_factor_at_the_highest_saddle": [1.6, 1.3, 1.2, 1.2]}, "run_times": ["search over shapes, conformers and spins, with the learned potential OrbMol-v2, 2 runs (44 to 45 atoms): 182 to 238 s each on 16 vCPUs (AMD EPYC, Intel Xeon).", "ωB97X-D3(BJ) relaxations and vibrations, and single points in four functionals, in PySCF, 2 runs (44 to 45 atoms): 8,391 to 15,281 s each on 32 vCPUs (AMD EPYC, Intel Xeon).", "ωB97X-D3(BJ) relaxations and vibrations, and single points in four functionals, in PySCF, 2 runs (1 to 2 atoms): 3 to 8 s each on 4 vCPUs (AMD EPYC).", "search over shapes, conformers and spins, with the learned potential OrbMol-v2 (2 atoms): 12 s on 4 vCPUs (Intel Xeon).", "search for a reaction's path, with the learned potential OrbMol-v2 (46 atoms): 3,483 s on 16 vCPUs (AMD EPYC).", "ωB97X-D3(BJ) saddle search and vibrations, and single points in four functionals, in PySCF (46 atoms): 22,979 s on 32 vCPUs (AMD EPYC).", "ωB97X-D3(BJ) relaxation of a complex, its vibrations, and single points in four functionals, in PySCF (46 atoms): 15,316 s on 32 vCPUs (Intel Xeon).", "search for a reaction's path, with the learned potential OrbMol-v2 (46 atoms): 1,841 s on 32 vCPUs (AMD EPYC)."]}